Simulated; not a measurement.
{"property": "segregation of a dopant, solute or vacancy to a planar fault", "host": "Ru", "host_structure": "fcc", "fault": "coherent twin boundary on (1 1 1)", "guest": "interstitial H", "series": ["Interstitials at the coherent twin boundary on (1 1 1) in fcc Ru"], "definition": "A segregation energy is that of the cell with the guest at a site, less that with it at the reference, 7.6 Å from the fault's middle. A negative one means that the fault binds the guest.", "method": "r²SCAN, with plane waves and PAW, in a fixed periodic cell of 192 sites, in which the faults lie 17 Å apart and the guest 9.3 Å from its images. The learned potential PET-MAD, which knows no charge, relaxed 11 starts, in the empty spheres near the fault and far from it. r²SCAN relaxed every atom from 6 starts, among them the potential's lowest forms, keeping each start's symmetry. The plane waves faded out smoothly about a cutoff of 510 eV, with Gaussian smearing of 0.2 eV, and energies are taken to zero width. It was relaxed on 4×4×1 k-points, and its energy is on 7×7×2. The DFT code's search for lower electronic states ran on each final structure, on the coarser mesh, and included magnetic ones. PBEsol and RPBE repeated the main sites as single points on r²SCAN's structures, at 480 and 480 eV. The structures were scaled by 0.996 for PBEsol and 1.012 for RPBE, which brings the pure host to that functional's own volume. There is no spin–orbit coupling, and no vibration or temperature. Neighbours are listed out to 3.27 Å, or to 1.22 times the nearest one's distance if that is more.", "known_errors": "These segregation energies haven't been checked against measurements. Wider or longer cells, or denser k-meshes, moved the energies of ten substitutional solutes in nonmagnetic elemental metals by 0.005 eV (5%) on average, and at most by 0.02. Larger cells weren't tried in compounds. A search with three times the starts and no symmetry changed one of 13 cases drawn at random, none of them an interstitial, by over 0.01 eV. That was Ni in TiN, by 0.06, which can leave its site in several directions. A metal's expansion is an estimate, corrected by the finer mesh's stress and a guessed stiffness, and can differ by 0.05 Å from its relaxed structure's.", "segregation_energy_on_the_lowest_site_found_in_the_fault's_own_layers_eV": {"r2SCAN": 0.169, "PBEsol": 0.166, "RPBE": 0.154}, "agreement": "The methods agree on the sign. They span 0.015, or 9% of their mean size.", "lowest_site_near_the_fault": {"height_ang": -3.27, "segregation_energy_eV": {"r2SCAN": 0.015, "PBEsol": 0.015, "RPBE": 0.015}}, "sites": [{"height_ang": 1.14, "segregation_energy_eV": {"r2SCAN": 0.169, "PBEsol": 0.166, "RPBE": 0.154}, "r2SCAN": {"neighbours_ang": "3 Ru at 1.907, 3 Ru at 1.952, 1 Ru at 3.244, 3 Ru at 3.262", "bader_charge_e": -0.22, "segregation_on_the_coarser_mesh_eV": 0.171}}, {"height_ang": -1.68, "segregation_energy_eV": {"r2SCAN": 0.467}, "r2SCAN": {"neighbours_ang": "3 Ru at 1.748, 1 Ru at 1.769, 3 Ru at 3.102, 3 Ru at 3.125, 6 Ru at 3.163", "bader_charge_e": -0.29, "segregation_on_the_coarser_mesh_eV": 0.467}}, {"height_ang": 2.74, "segregation_energy_eV": {"r2SCAN": 0.341}, "r2SCAN": {"neighbours_ang": "1 Ru at 1.754, 3 Ru at 1.771, 6 Ru at 3.135, 3 Ru at 3.146, 3 Ru at 3.151", "bader_charge_e": -0.29, "segregation_on_the_coarser_mesh_eV": 0.339}}, {"height_ang": -3.27, "segregation_energy_eV": {"r2SCAN": 0.015, "PBEsol": 0.015, "RPBE": 0.015}, "r2SCAN": {"neighbours_ang": "3 Ru at 1.938, 3 Ru at 1.966", "bader_charge_e": -0.21, "segregation_on_the_coarser_mesh_eV": 0.017}}, {"height_ang": -7.64, "role": "the reference", "stands_at_eV": 0.0, "r2SCAN": {"neighbours_ang": "3 Ru at 1.938, 3 Ru at 1.948", "bader_charge_e": -0.21}}, {"height_ang": -8.16, "segregation_energy_eV": {"r2SCAN": 0.326}, "r2SCAN": {"neighbours_ang": "4 Ru at 1.762, 9 Ru at 3.138, 3 Ru at 3.160", "bader_charge_e": -0.3, "segregation_on_the_coarser_mesh_eV": 0.315}}], "relaxation_volume_at_the_reference_from_the_cell's_pressure_r2SCAN_ang3": 2.2, "clean_fault_r2SCAN": {"energy_mJ_per_m2": -252, "expansion_along_the_normal_ang": -0.04, "volume_for_each_site_ang3": 13.53}, "perfect_crystal_r2SCAN": {"space_group": "Fm-3m (225)", "unstrained_cell_to_which_the_indices_refer": {"a_ang": 3.786, "b_ang": 3.786, "c_ang": 3.786, "alpha": 90.0, "beta": 90.0, "gamma": 90.0}, "bulk_modulus_at_fixed_shape_and_sites_GPa": 332}, "structures_r2SCAN": {"about": "The atoms are those nearest the guest, in Å from it, with z along the fault's normal.", "cell_ang": [[8.031, -4.636, 0.0], [0.0, 9.273, 0.0], [0.0, 0.0, 34.883]], "at_a_height_of_1.14_ang": ["H 0.000 0.000 0.000", "Ru -1.386 -0.800 1.037", "Ru 0.000 1.600 1.037", "Ru 1.386 -0.800 1.037", "Ru 1.361 0.786 -1.159", "Ru 0.000 -1.571 -1.159", "Ru -1.361 0.786 -1.159", "Ru 0.000 0.000 3.244", "Ru 2.685 1.550 1.011", "Ru 0.000 -3.101 1.011", "Ru -2.685 1.550 1.011", "Ru -2.681 -1.548 -1.142", "Ru 2.681 -1.548 -1.142", "Ru 0.000 3.096 -1.142", "Ru -1.344 -0.776 -3.285", "Ru 0.000 1.552 -3.285", "Ru 1.344 -0.776 -3.285", "Ru 1.343 2.317 3.230", "Ru 2.678 0.004 3.230", "Ru -1.335 -2.321 3.230", "Ru 1.335 -2.321 3.230", "Ru -2.678 0.004 3.230", "Ru -1.343 2.317 3.230", "Ru 4.011 -0.779 0.999", "Ru -2.680 -3.084 0.999", "Ru -1.330 3.863 0.999", "Ru 1.330 3.863 0.999", "Ru 2.680 -3.084 0.999", "Ru -4.011 -0.779 0.999", "Ru 2.678 3.090 -1.137"], "at_the_reference": ["H 0.000 0.000 0.000", "Ru -1.374 -0.793 -1.114", "Ru 0.000 1.586 -1.114", "Ru 1.374 -0.793 -1.114", "Ru 1.371 0.792 1.135", "Ru 0.000 -1.583 1.135", "Ru -1.371 0.792 1.135", "Ru 2.684 1.550 -1.090", "Ru 0.000 -3.099 -1.090", "Ru -2.684 1.550 -1.090", "Ru 0.000 0.000 3.286", "Ru 0.000 0.000 -3.289", "Ru -2.684 -1.550 1.112", "Ru 2.684 -1.550 1.112", "Ru 0.000 3.099 1.112", "Ru 4.013 -0.776 -1.084", "Ru -2.679 -3.087 -1.084", "Ru -1.334 3.863 -1.084", "Ru 1.334 3.863 -1.084", "Ru 2.679 -3.087 -1.084", "Ru -4.013 -0.776 -1.084", "Ru 1.336 2.322 3.276", "Ru 2.679 -0.004 3.276", "Ru -1.343 -2.318 3.276", "Ru 1.343 -2.318 3.276", "Ru -2.679 -0.004 3.276", "Ru -1.336 2.322 3.276", "Ru 1.343 2.317 -3.279", "Ru 2.678 0.004 -3.279", "Ru -1.335 -2.321 -3.279"]}, "run_times": ["r²SCAN relaxation of the perfect crystal, in the DFT code (1 atoms): 14 s on 8 vCPUs (AMD EPYC).", "r²SCAN relaxation of a fault, with single points of it and of the perfect crystal, in the DFT code (16 atoms): 452 s on 16 vCPUs (AMD EPYC).", "a search of a guest's sites and forms on the learned potential PET-MAD (192 atoms): 56 s on 16 vCPUs (AMD EPYC).", "r²SCAN runs of the wide cell without a guest, in the DFT code, 2 runs (192 atoms): 113 to 582 s each on 16 vCPUs (AMD EPYC).", "r²SCAN relaxation and single point of a guest at one site, in the DFT code, 6 runs (193 atoms): 2,235 to 5,082 s each on 32 vCPUs (AMD EPYC, AMD EPYC 9755, Intel Xeon).", "PBEsol search for the perfect crystal's volume, in the DFT code (1 atoms): 8 s on 8 vCPUs (AMD EPYC).", "PBEsol single points on r²SCAN's structures, in the DFT code, 3 runs (193 atoms): 51 to 52 s each on one H100.", "RPBE search for the perfect crystal's volume, in the DFT code (1 atoms): 7 s on 8 vCPUs (AMD EPYC).", "RPBE single points on r²SCAN's structures, in the DFT code, 3 runs (193 atoms): 52 to 53 s each on one H100."]}